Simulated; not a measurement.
{"formula": "Cs2PS5", "space_group": "P-1", "property": "orbital make-up of the electronic states", "method": {"name": "r²SCAN+rVV10, with Löwdin's projections of the states", "program": "our DFT code", "known_error": "In our tests on 61 crystals, our DFT code and VASP agreed within 0.05 eV on a centre and 1 point on a share nine times in ten, but another choice of orbitals often changes a share by 10 to 60% of itself, and typically moves a centre by 0.1 eV, or by 0.3 for an early metal's d and 0.7 for a metal's p."}, "notes": ["Our DFT code projects the states on free atoms' orbitals, made orthogonal by Löwdin's method, and our own script averages over energy, so counts and shares are approximate.", "A shell's centre is the mean energy of the middle 80% of its filled states, over all its element's atoms, and its marks are the means around their 10% and 90% points. Its count includes its share of the bonds, so a formally empty shell has one too.", "Energies are from the valence-band top, and states are counted down to −17 eV. A shell may have gaps between its marks, so its centre is a mean and needn't be a level. Weight in a distant band can pull a mark far out, and the centre too.", "The shares of the highest filled and the lowest empty state are means over any states that are degenerate with them. Those within 0.3 eV can differ, since a flatter band nearby can outweigh that state.", "The rest of the states lies in shells that aren't named, such as most elements' outer s, or in no orbital, as between the atoms. Most metals' empty p shells aren't projected on, so their neighbours' counts and shares take in part of that weight.", "The empty d shell of Cs isn't projected on, so the other atoms' shares take in part of that weight.", "These states are calculated without spin–orbit coupling, which would split Cs 5p.", "The remaining notes are on the crystal's structure and ground state.", "The gap in r²SCAN+rVV10 is typically 20 to 30% too narrow, by our tests."], "structure": {"cell": {"a": 7.073, "b": 7.157, "c": 9.692, "alpha": 87.45, "beta": 87.64, "gamma": 86.48}, "sites": [["Cs", "2i", 0.1903, 0.3472, 0.3553], ["Cs", "2i", 0.2268, 0.7812, 0.9717], ["P", "2i", 0.2529, 0.2857, 0.7755], ["S", "2i", 0.0292, 0.1664, 0.7042], ["S", "2i", 0.2669, 0.28, 0.984], ["S", "2i", 0.311, 0.5269, 0.6751], ["S", "2i", 0.4152, 0.8966, 0.4575], ["S", "2i", 0.4947, 0.908, 0.2554]], "relaxed_in": "r²SCAN+rVV10", "starting_structure": "a guess, made by putting other elements into another crystal's structure, and relaxing or resizing it with learned potentials"}, "values": {"filled_shells": {"Cs 5p": {"electrons_per_atom": 6.0, "centre_eV": -7.51, "lower_mark_eV": -7.8, "upper_mark_eV": -7.0}, "P 3p": {"electrons_per_atom": 2.8, "centre_eV": null, "lower_mark_eV": null, "upper_mark_eV": -3.3}, "S 3p": {"electrons_per_atom": 4.6, "centre_eV": -2.34, "lower_mark_eV": -6.9, "upper_mark_eV": -0.3}}, "shares_within_0.3_eV_of_the_valence_band_top_percent": {"S 3p": 96, "P 3p": 1, "the rest": 4}, "shares_within_0.3_eV_of_the_conduction_band_bottom_percent": {"S 3p": 80, "P 3p": 2, "the rest": 18}, "shares_of_the_highest_filled_state_percent": {"S 3p": 93, "P 3p": 2, "the rest": 5}, "shares_of_the_lowest_empty_state_percent": {"S 3p": 78, "P 3p": 4, "the rest": 18}}, "ground_state": {"method": "r²SCAN+rVV10", "program": "our DFT code", "energy_above_hull_meV_per_atom": 0, "magnetic_order": "none"}, "notes_on_the_results": {"notes": ["Part of P 3p lies far down, among the s bands, which pull its lower mark down to −12.4 eV, and can pull its centre too, which comes out at −7.23 eV, so neither is given as a value.", "The highest energy at which Cs 5p holds most of the states is −6.95 eV, and the next band begins 0.90 eV above that."]}, "run_times": {"this_property": ["Our DFT code, r²SCAN+rVV10 single point with density of states (16 atoms, 48 k-points, 384-point k-mesh for the density of states): 2.0 min on 16 vCPUs (Intel Xeon)."]}}